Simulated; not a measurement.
{"formula": "Ba4HfNb9O18", "space_group": "P4/mmm", "property": "plasma frequency and Fermi velocity", "method": {"name": "r²SCAN", "program": "The DFT code and BoltzTraP2 26.3.1", "known_error": "In our tests on 28 metals, its plasma frequencies missed the measured ones by 13% in the median and were mostly too high, most of all in the magnets Fe and FeSn, at 1.7 and 2.6 times the measured."}, "notes": ["BoltzTraP2 interpolated the bands from 155 irreducible k-points. The sums over the Fermi surface are at 300 K, without spin–orbit coupling. The plasma frequency is Drude's, unscreened. All electrons are taken to have one mean free path λ, which isn't calculated. Correlations that make electrons heavier are left out."], "structure": {"cell": {"a": 4.183, "c": 24.659}, "sites": [["Ba", "2g", 0, 0, 0.0839], ["Ba", "2g", 0, 0, 0.4167], ["Hf", "1c", 0.5, 0.5, 0], ["Nb", "1d", 0.5, 0.5, 0.5], ["Nb", "2h", 0.5, 0.5, 0.1696], ["Nb", "2h", 0.5, 0.5, 0.3328], ["Nb", "4i", 0, 0.5, 0.2516], ["O", "2e", 0, 0.5, 0.5], ["O", "2f", 0, 0.5, 0], ["O", "2g", 0, 0, 0.252], ["O", "2h", 0.5, 0.5, 0.0843], ["O", "2h", 0.5, 0.5, 0.4202], ["O", "4i", 0, 0.5, 0.1662], ["O", "4i", 0, 0.5, 0.3375]], "relaxed_in": "r²SCAN", "starting_structure": "a guess, made by putting other elements into another crystal's structure, and relaxing or resizing it with learned potentials"}, "values": {"plasma_frequency_eV": 2.59, "rms_fermi_velocity_1e5_m_per_s": 4.94, "resistivity_times_mean_free_path_1e-16_ohm_m2": 37.5, "lowest_plasma_frequency_eV": 0.49, "highest_plasma_frequency_eV": 3.15, "resistivity_times_mean_free_path_along_best_axis_1e-16_ohm_m2": 25.5, "resistivity_times_mean_free_path_along_worst_axis_1e-16_ohm_m2": 726}, "ground_state": {"method": "r²SCAN", "program": "dft", "energy_above_hull_meV_per_atom": 1, "magnetic_order": "none"}, "notes_on_the_results": {"notes": ["The plasma frequency is 3.15 eV in the ab plane and 0.49 along c, with a root mean square of 2.59. On their own k-mesh, these sums have 0.14 states per eV and atom at the Fermi level.", "The resistivity times λ is 25.5 × 10⁻¹⁶ Ω m² in the ab plane and 726 along c, with a harmonic mean of 37.5."]}, "run_times": {"this_property": ["r²SCAN single point with band energies, 5 runs (32 atoms, 98 k-points): from 17 s (bands at 30 k-points) to 89 s (bands at 320 k-points) on 16 vCPUs, summing to 4.9 min.", "BoltzTraP2, band interpolation and Boltzmann transport, 3 runs (32 atoms, 11 bands): from 3 s (30 irreducible k-points) to 4 s (155 irreducible k-points) on 4 vCPUs (AMD EPYC), summing to 10 s.", "Together these used 79 vCPU-minutes."]}}